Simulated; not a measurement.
{"film": "amorphous In–W–Zn oxide (In:W:Zn = 3:1:2)", "defect": "an oxygen vacancy", "series": "Oxygen vacancies in amorphous In–W–Zn oxide (In:W:Zn = 3:1:2), from site to site", "method": "Plane-wave PAW DFT in our DFT code, at the one k-point (¼, ¼, ¼) and at the film's own fixed lattice. r²SCAN found the structures, with the middle of a smooth cutoff at 330 eV in the searches and then at 540 eV. HSE06, DD-PBE0 and HISS are single points at those structures, at 510 eV. DD-PBE0 has 1/ε∞ = 0.254 of exact exchange, by the film's calculated ε∞, and HISS is a double range-separated hybrid. An even number of electrons was relaxed without spin, and then tested for a lower magnetic state in r²SCAN, but in the hybrids' single points only at saddles with a narrow gap, and where W has about a fifth or more of r²SCAN's highest filled level. \"HSE06, relaxed\" is no single point, but has each structure converged again in HSE06. At each charge DFT relaxed starting structures about the site, and for a full shell that stayed there a learned potential proposed more. The lowest form at the site was taken, which needn't be the lowest in the cell. Where hops were searched, it then settled, step by step, into any lower minimum that it reaches with its electrons kept, either over less than 0.2 eV or, if that minimum is no hop away, by a way no higher than its lowest hop. Values are for the settled form unless they say otherwise. No search was made for single electrons on one or two W ions, which r²SCAN may not hold. A vacancy lies at that O site of the perfect film which is left over when all O are matched to those by the least movement, so it can move while trapped electrons stay on some of the same metals. An ionised one often settles at another site, and its main level then includes that move. Annealing, which wasn't done, would let an ionised one find lower sites and the glass close up further about it, and so raise its levels. Where no other start held two electrons, some moved metals or an O by 1 to 3 Å to make room for them, and how fast such a form arises is unknown. A hop moves an O or H by over 1.5 Å to another site, or changes what an H is bonded to. It keeps any trapped electrons at every minimum and saddle on its way, and in r²SCAN has a barrier back of at least 0.15 eV. Its barrier is r²SCAN's highest saddle over the start, with no zero-point energy or correction for images. Where it has several, those within 0.1 eV of that one were tested too, and some lower ones, as where its prefactor is large. Its rate adds the waiting time over any of them that lengthens the wait by a quarter or more in some method. An untested one may still be the slowest. A rate is along that one way, and counts no time in any minimum but the start. A hop's end may fall further. A single hop may be undone, so these aren't the activation energies of diffusion. Climbing-image nudged elastic bands (NEBs) ran towards the likeliest neighbouring minima. A saddle was sought at each hump, and any that converged was relaxed down both sides, until saddles, or NEBs with no hump, joined the two ends, or a few rounds had run. The lowest hops found are given, with each sort of end in turn. Rates are from harmonic transition-state theory with quantum modes and no thermal expansion, times Skodje and Truhlar's tunnelling factor for a parabolic barrier. A prefactor is one saddle's rate divided by exp(−barrier/kT), so it includes the zero-point energy, which the barrier leaves out. Every method's rate has r²SCAN's prefactor, in which any other mode within 15 cm⁻¹ of zero counts as 15. The modes are the whole cell's, at the lower cutoff. Structures and charges are r²SCAN's. A metal counts as bonded to O and to H within 2.65 and 2.45 Å for In, 2.55 and 2.25 Å for W and 2.5 and 2.25 Å for Zn. A bond to O is broken or made if it passes that by 0.15 Å on both sides. Coordinates are in Å from the O, the vacant site, the H or the middle of two H.", "film's_making": "The film is modelled by 6 cubic and periodic cells of 155 atoms, with no surface and no hydrogen of their own. They're fully oxidised (In at +3, W at +6, Zn at +2), so no cation dopes them, and they have no carriers. A learned potential cooled each from a melt, at 30 K/ps from 1,900 to 700 K, at no pressure. Its cations began mixed at random, and cells so small can't show whether they would separate. r²SCAN relaxed the cells to zero pressure, though a cube keeps a shear stress, mostly of 1 to 2 GPa, and aged them: it put a vacancy (neutral, and +2) or a proton at each O, or a hydride beside each metal atom, relaxed, undid that and relaxed again, and kept forms that were over 0.04 eV lower with no O–O or metal–metal bond. A wider search can still find lower ones. A sputtered or ALD film isn't made so, and its structure may differ.", "known_errors": "A random sample of defects was repeated, across some tens of amorphous oxides of In or Sn with various other cations. At the same structures, 55 r²SCAN barriers differed in VASP by 0.04 eV (root mean square; 5% of their mean). Against the RPA at the same structures, 227 barriers differed by 14% of their mean in r²SCAN, 8% in HSE06, 7% in DD-PBE0 and 18% in HISS (root mean squares). On average r²SCAN's were 7% lower, and HISS's 7% higher. The following tests are of the same methods in amorphous In–Ga–Zn oxides, and not in this film. At 34 sites r²SCAN's search was repeated with twice the effort and another seed. Of their 50 lowest barriers, 37 stayed within 0.05 eV. The rest moved by a median of 24%, and three several-fold, mostly as the defect began in another form. At the full cutoff and with opposite finite differences, 12 hops' r²SCAN prefactors moved by 0.08 of a decade (root mean square; 20%), but the harmonic approximation itself wasn't tested. Converged again in cells eight times as large, in r²SCAN at the lower cutoff, 61 barriers moved by 0.10 eV (root mean square; 12% of their mean), and most where the defect rearranges the film widely. Nine more had saddles whose filled level lay over r²SCAN's conduction edge or within 0.3 eV of it, and at least four of those ionised. Even with their electrons kept at the defect, the nine fell by 25% on average (17% in HSE06 at those structures), and two by over 75%. ", "lab_check": "Nothing that this method gives for defects in this film has been checked against measurements. Against six measured amorphous oxides with Sn or Mg, HSE06's gaps were on average 31% too narrow, and HISS's and DD-PBE0's 12 and 15% off (root mean squares). What follows is of the same method in oxides of In, Ga and Zn alone. We found no measured barrier or rate that is known to be this defect's, so these values are unchecked. Models of films' anneals and transistors' drift that were built on like calculations have missed their tests against measurements.", "cell": {"atoms": "In30 W10 Zn20 O95", "side_Å": 12.55, "film's_density_g/cm³": 6.67}, "site": "cell 6, site 124 (In2W), an O that was chosen at random, apart from its cell's others", "charges": [{"charge": "+2", "start": {"vacant_O_site_in_the_perfect_film": {"its_metals_(and_how_many_O_each_has)": "W at 2.00 Å (6 O), In at 2.08 Å (5 O), In at 2.10 Å (5 O)", "Bader_charge_e": -1.26, "electron's_potential_energy_over_the_mean_at_O_eV": -0.18}}, "search": "15 relaxations at neighbouring places, 51 NEBs and 46 saddles", "hops": [{"hop": "the vacancy moves", "saddles_on_the_way": 2, "at_the_highest": "a rearrangement on the way", "film's_change": {"furthest_move": "O by 1.61 Å", "move_over_0.5_Å": "6 O, 2 In and 1 Zn", "bonds_broken": "3 In–O and 3 Zn–O", "bonds_made": "3 In–O and 1 Zn–O"}, "saddle": {"its_unstable_mode_moves_most": "O", "moving_O's_metals": "In at 2.07 Å (5 O), In at 2.11 Å (5 O), In at 2.16 Å (6 O)", "atoms_within_3.5_Å_of_the_moving_O_xyz": "O 0.00 0.00 0.00; In 1.14 -0.85 1.51; In 0.29 2.09 0.06; In -0.82 -1.74 -0.99; O 0.99 1.35 1.98; Zn 2.33 -0.33 -1.28; O 1.23 -1.73 -1.86; O 0.11 -2.73 0.83; O -1.64 2.19 1.02; O -2.65 -1.23 -0.11; In -2.76 0.45 0.94; O 0.03 2.44 -1.94; O 3.01 -0.79 0.60; O -1.38 -0.74 -2.85; O 2.58 1.57 -1.44; In -1.36 1.41 -2.90"}, "end": {"metals_about_the_emptied_site": "In2W"}, "end_over_the_start_eV": {"r²SCAN": -0.22, "HSE06": -0.22, "DD-PBE0": -0.22, "HISS": -0.23, "HSE06, relaxed": -0.21}, "barrier's_range_across_methods": {"eV": 0.12, "percent_of_their_mean": 28}, "notes": ["It has no rates, as the start or the saddle has another imaginary mode, or the saddle none."]}, {"hop": "the vacancy moves", "saddles_on_the_way": 2, "film's_change": {"furthest_move": "O by 2.80 Å", "move_over_0.5_Å": "8 O, 4 In and 3 Zn", "bonds_broken": "7 In–O and 4 Zn–O", "bonds_made": "5 In–O, 1 W–O and 4 Zn–O"}, "saddle": {"its_unstable_mode_moves_most": "O", "moving_O's_metals": "Zn at 1.97 Å (4 O), In at 1.97 Å (4 O), In at 2.03 Å (6 O)", "atoms_within_3.5_Å_of_the_moving_O_xyz": "O 0.00 0.00 0.00; Zn 1.09 -0.86 -1.40; In -0.83 1.77 -0.26; In 0.17 -1.37 1.49; O 1.93 -1.80 0.29; O -0.86 0.23 2.58; O 1.80 0.76 -2.19; O -1.06 1.66 -2.27; O -0.10 -2.19 -2.07; O -2.81 1.47 0.53; O 1.60 -0.08 2.90; O -1.07 -3.22 0.55; In -2.06 -2.45 -1.28", "imaginary_wavenumber_cm⁻¹": 89}, "end": {"metals_about_the_emptied_site": "In3Zn"}, "end_over_the_start_eV": {"r²SCAN": -0.16, "HSE06": -0.29, "DD-PBE0": -0.29, "HISS": -0.39, "HSE06, relaxed": -0.3}, "barrier_eV": {"r²SCAN": 0.8, "HSE06": 0.56, "DD-PBE0": 0.56, "HISS": 0.43}, "barrier's_range_across_methods": {"eV": 0.37, "percent_of_their_mean": 64}, "zero-point_change_eV": 0.01, "other_saddles_that_slow_it": [{"over_r²SCAN's_highest_eV": {"r²SCAN": -0.38, "HSE06": -0.22, "DD-PBE0": -0.22, "HISS": 0.02}, "imaginary_wavenumber_cm⁻¹": 19, "zero-point_change_eV": -0.04, "prefactor_THz": {"100 °C": 7.9, "250 °C": 7.0, "400 °C": 6.6}}], "rates": {"100 °C": {"prefactor_THz": 2.9, "log10_of_the_rate_per_second": {"r²SCAN": 1.7, "HSE06": 4.9, "DD-PBE0": 4.8, "HISS": 6.4, "HSE06, relaxed": 5.3}, "range_in_decades": 4.7}, "250 °C": {"prefactor_THz": 3.4, "log10_of_the_rate_per_second": {"r²SCAN": 4.8, "HSE06": 7.2, "DD-PBE0": 7.1, "HISS": 8.1, "HSE06, relaxed": 7.4}, "range_in_decades": 3.3}, "400 °C": {"prefactor_THz": 3.6, "log10_of_the_rate_per_second": {"r²SCAN": 6.6, "HSE06": 8.4, "DD-PBE0": 8.3, "HISS": 9.1, "HSE06, relaxed": 8.6}, "range_in_decades": 2.5}}, "notes": ["Its rates count the other saddle given too, while the barrier and the prefactor beside them are those of r²SCAN's highest alone. A height over it is from single points at both saddles, as the search left them, with spin tested only at a narrow gap. Relaxed HSE06 takes HSE06's."]}], "notes": ["1 of the lowest hops didn't hold at the full cutoff."]}, {"charge": "0", "start": {"vacant_O_site_in_the_perfect_film": {"its_metals_(and_how_many_O_each_has)": "W at 2.00 Å (6 O), In at 2.08 Å (5 O), In at 2.10 Å (5 O)", "Bader_charge_e": -1.26, "electron's_potential_energy_over_the_mean_at_O_eV": -0.18}, "trapped_electrons": {"of_the_highest_filled_level": "In with 4 O has 17% (and gains 0.58 e), In with 4 O has 16% (and gains 0.53 e)", "closest_of_those_metals": "In–In at 2.82 Å, against 3.29 in the perfect film"}}, "search": "16 relaxations at neighbouring places, 15 NEBs and 13 saddles", "ionising": "It can give electrons to the conduction band. In r²SCAN the lowest such way found has its top 0.91 eV over the start. That is only an upper bound, and has no rate, since the band lies well over its true edge at this k-point. That way is lower than any hop that was found at this charge, so in r²SCAN it would probably ionise first.", "hops": [{"hop": "the vacancy moves", "saddles_on_the_way": 3, "at_the_highest": "a rearrangement on the way", "film's_change": {"furthest_move": "O by 3.33 Å", "move_over_0.5_Å": "7 O, 2 Zn and 1 In", "bonds_broken": "3 In–O, 1 W–O and 7 Zn–O", "bonds_made": "4 In–O, 1 W–O and 3 Zn–O"}, "saddle": {"its_unstable_mode_moves_most": "O", "moving_O's_metals": "W at 1.83 Å (6 O), In at 2.07 Å (5 O), Zn at 2.17 Å (5 O)", "atoms_within_3.5_Å_of_the_moving_O_xyz": "O 0.00 0.00 0.00; W -1.70 -0.34 -0.60; In 1.82 0.97 -0.18; Zn -0.28 -0.24 2.14; O -0.71 -1.99 -1.13; O -2.10 -0.58 1.16; O -1.39 1.60 -1.36; O 1.39 0.88 1.97; In 1.28 -2.46 -0.49; O 2.56 -0.83 -0.84; O 1.09 -2.30 1.66; O 1.20 2.66 -1.24; O -0.61 3.03 0.86; O 1.40 0.50 -2.98", "imaginary_wavenumber_cm⁻¹": 42}, "end": {"trapped_electrons": {"of_the_highest_filled_level": "In with 3 O has 38% (and gains 0.92 e)"}, "metals_about_the_emptied_site": "WZn"}, "end_over_the_start_eV": {"r²SCAN": -0.86, "HSE06": -0.93, "DD-PBE0": -0.93, "HISS": -1.05, "HSE06, relaxed": -0.94}, "barrier_eV": {"r²SCAN": 1.05, "HSE06": 1.0, "DD-PBE0": 1.0, "HISS": 1.02, "HSE06, relaxed": 1.0}, "barrier's_range_across_methods": {"eV": 0.05, "percent_of_their_mean": 5}, "zero-point_change_eV": 0.0, "other_saddles_that_slow_it": [{"over_r²SCAN's_highest_eV": {"r²SCAN": -0.11, "HSE06": -0.07, "DD-PBE0": -0.03, "HISS": 0.13}, "imaginary_wavenumber_cm⁻¹": 107, "zero-point_change_eV": 0.0, "prefactor_THz": {"100 °C": 24.0, "250 °C": 26.0, "400 °C": 27.0}}], "rates": {"100 °C": {"prefactor_THz": 0.65, "log10_of_the_rate_per_second": {"HSE06": -1.6, "DD-PBE0": -1.7, "HISS": -2.4, "HSE06, relaxed": -1.7}, "range_in_decades": 0.8}, "250 °C": {"prefactor_THz": 0.64, "log10_of_the_rate_per_second": {"HSE06": 2.2, "DD-PBE0": 2.2, "HISS": 1.8, "HSE06, relaxed": 2.2}, "range_in_decades": 0.4}, "400 °C": {"prefactor_THz": 0.64, "log10_of_the_rate_per_second": {"HSE06": 4.4, "DD-PBE0": 4.3, "HISS": 4.1, "HSE06, relaxed": 4.3}, "range_in_decades": 0.3}}, "notes": ["Its rates count the other saddle given too, while the barrier and the prefactor beside them are those of r²SCAN's highest alone. A height over it is from single points at both saddles, as the search left them, with spin tested only at a narrow gap. Relaxed HSE06 takes HSE06's.", "It has no rate in r²SCAN, where at another of its saddles the highest filled level lies over the conduction edge or within 0.3 eV of it."]}, {"hop": "the vacancy moves", "saddles_on_the_way": 1, "film's_change": {"furthest_move": "O by 2.22 Å", "move_over_0.5_Å": "3 O, 1 In and 1 Zn", "bonds_broken": "3 In–O and 3 Zn–O", "bonds_made": "4 In–O and 1 Zn–O"}, "saddle": {"its_unstable_mode_moves_most": "O", "moving_O's_metals": "Zn at 1.97 Å (5 O), In at 2.06 Å (5 O), In at 2.19 Å (5 O), In at 2.33 Å (5 O)", "atoms_within_3.5_Å_of_the_moving_O_xyz": "O 0.00 0.00 0.00; Zn -0.15 -1.94 -0.32; In 1.25 1.04 1.27; In -2.00 0.44 0.77; In -0.39 0.57 -2.23; O -2.28 0.84 -1.21; O -2.18 -1.67 0.79; O 0.65 -2.50 1.50; O 0.70 2.88 0.52; O 2.69 -0.71 1.28; O 1.99 -2.41 -0.78", "imaginary_wavenumber_cm⁻¹": 119}, "end": {"trapped_electrons": {"of_the_highest_filled_level": "In with 4 O has 30% (and gains 0.81 e), Zn with 3 O has 15% (and gains 0.29 e)", "closest_of_those_metals": "In–Zn at 2.64 Å, against 3.33 in the perfect film"}, "metals_about_the_emptied_site": "In2Zn"}, "end_over_the_start_eV": {"r²SCAN": 0.22, "HSE06": 0.25, "DD-PBE0": 0.25, "HISS": 0.22, "HSE06, relaxed": 0.26}, "barrier_eV": {"r²SCAN": 1.11, "HSE06": 1.32, "DD-PBE0": 1.38, "HISS": 1.63, "HSE06, relaxed": 1.31}, "barrier's_range_across_methods": {"percent_of_their_mean": 39}, "zero-point_change_eV": -0.02, "rates": {"100 °C": {"prefactor_THz": 21.0, "log10_of_the_rate_per_second": {"HSE06": -4.5, "DD-PBE0": -5.4, "HISS": -8.8, "HSE06, relaxed": -4.3}, "range_in_decades": 4.4}, "250 °C": {"prefactor_THz": 20.0, "log10_of_the_rate_per_second": {"HSE06": 0.6, "DD-PBE0": 0.0, "HISS": -2.4, "HSE06, relaxed": 0.7}, "range_in_decades": 3.2}, "400 °C": {"prefactor_THz": 20.0, "log10_of_the_rate_per_second": {"HSE06": 3.4, "DD-PBE0": 2.9, "HISS": 1.1, "HSE06, relaxed": 3.5}, "range_in_decades": 2.5}}, "notes": ["At the saddle, in r²SCAN, the highest filled level lies over the conduction edge or within 0.3 eV of it, so in a larger cell the band may take its electrons."]}], "notes": ["The search went on past any minimum in which its electrons stayed on the same two metals, or in the same lone pair of a Sn, Sb or Ge, and counted that as its own site."]}], "note_on_the_runs": "A run of rough relaxations has up to four, with the time of all and the steps of the longest.", "run_times": ["rough r²SCAN relaxations of a search, in our DFT code, 8 runs (154 atoms): 420 to 1,221 s each on 4 vCPUs (AMD EPYC, AMD EPYC 9755, Intel Xeon).", "rough r²SCAN bands, with their saddles and descents, in our DFT code, 67 runs (154 atoms): 135 to 5,644 s each on 4 vCPUs (AMD EPYC, AMD EPYC 9755, Intel Xeon).", "r²SCAN saddle search and single point, in our DFT code, 4 runs (154 atoms): 239 to 1,184 s each on 8 vCPUs (AMD EPYC, Intel Xeon).", "r²SCAN relaxation and single point, in our DFT code, 6 runs (154 atoms): 228 to 873 s each on 8 vCPUs (AMD EPYC, Intel Xeon).", "single points in HSE06, DD-PBE0, HISS, with the search for lower states, in our DFT code, 9 runs (154 atoms): 42 to 164 s each on one H100.", "HSE06 relaxation and single point, in our DFT code, 5 runs (154 atoms): 26 to 32 s each on one H100.", "the whole cell's rough r²SCAN force constants, by finite differences, in our DFT code, 8 runs (154 atoms): 145 to 191 s each on one H100.", "HSE06 saddle search and single point, in our DFT code, 4 runs (154 atoms): 34 to 65 s each on one H100.", "single points in r²SCAN, HSE06, DD-PBE0, HISS, with the search for lower states, in our DFT code, 5 runs (154 atoms): 46 to 120 s each on one H100."]}